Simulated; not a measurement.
{"material": "Fm-3m Ni(110) on P3₁21 GeO₂(10-11)", "family": "metals on semiconductors and insulators", "design": {"substrate": "GeO2 P3_121", "film": "Ni", "fit": 1}, "method": "One abrupt interface between two stoichiometric slabs in vacuum, at 0 K, with the film strained to the substrate. Indices are on the axes of each space group's standard setting. Each crystal was relaxed beforehand in r²SCAN+rVV10 in VASP. The learned potential PET-MAD ranked its faces and endings, and with D3 chose the arrangement, and but for magnetic metals and some other magnets set the film's thinning and inner displacements and each slab's far face, which DFT holds as they are. r²SCAN+rVV10 in our DFT code (PAW, 480 eV, dipole correction) relaxed up to 6 Å on each side of the interface, and the same atoms of each slab alone, for up to three pairs of endings. The values are those of the pair with the highest work of separation less the cost of its two cuts, which is the potential's less what the bare slabs gain in DFT. Band edges are those of the unstrained bulk crystals in HSE06, plus any spin–orbit shift from r²SCAN in VASP, lined up by the atoms' potentials in each slab's middle, and followed to the interface along any field there.", "check_against_measurements": {"summary": "The barriers were compared with published measurements on 249 pairs, whatever face was measured and with a pair's two barriers related by its measured gap, and were 0.45 eV off for electrons and 0.53 for holes (root mean square), with the largest misses on wide gaps. Their differences between two substrates under one metal beat predicting none, though for electrons only narrowly without the gaps of over 5 eV, but those between two metals on one substrate didn't: they were 0.44 eV off against 0.38, though 70% of those measured at 0.2 eV or more had the right sign. The works were compared with those of 62 pairs, mostly from liquid drops on ceramics or glass and then raised by 28% (the median by which the solid metals' calculated surface energies exceed their liquids' measured surface tensions), and were 0.76 J/m² too high on average, most of all on nitrides, SiC and diamond, and their differences were worse than predicting none (1.04 against 0.54 J/m²). The dipole is unchecked. Where two metals' barriers were calculated to differ by 0.65 eV or more, the measured difference was typically a third of that, so a ranking of metals is the calculation's, and may not hold in real contacts. The 25 electron barriers that were calculated at 0.6 eV or less, with 1.5 eV or more for holes, were 0.5 eV too low on average. About a fifth of the library was added after this comparison: most of its magnets, ordered alloys and semimetals, every crystal of over 24 atoms, and those with Pr, Nd or a noble gas. Eleven electron barriers with those metals, seven of them Cr's, were then 0.77 eV off, or 0.43 without Cr on BN, which was 2.2 eV too low. Three more were stopped unfinished.", "properties": {"electron barrier": {"bar": "missed, with an error in a change of substrate of 0.63 eV, against a bar of 0.40 and 1.31 for predicting no change", "least_change_taken_as_resolved": "0.65 eV"}, "hole barrier": {"bar": "missed, with an error in a change of substrate of 0.80 eV, against a bar of 0.40 and 1.71 for predicting no change", "least_change_taken_as_resolved": "0.8 eV"}}, "failed": {"a barrier's change between two metals on one substrate": "an error of 0.44 eV, against a bar of 0.40 and 0.38 for predicting no change", "work of separation": "an error in a change of 1.04 J/m², against a bar of 0.45 and 0.54 for predicting no change"}}, "known_limit": "Against measurements of liquid metals on crystals with a gap, this method's works of separation did worse than predicting no change. They are those of ideal, clean faces, and can be many times the measured ones, above all on diamond, SiC and nitrides.", "warnings": ["Nothing tests how far the two crystals would react in time, or whether this interface could be grown. Other faces, endings or oxygen contents can give very different values."], "caution": "Some of these results are doubtful; see the notes after them.", "substrate": {"formula": "GeO2", "space_group": "P3_121", "lattice_lengths_A": [4.927, 4.927, 5.651], "face": "(10-11)", "cells_in_the_ending": 1, "outer_planes_before_relaxing": "O, GeO at 0.9 Å, GeO₂ at 1.3 Å, GeO at 1.8 Å", "on_the_relaxed_bare_face": "each element's outermost atom lies at a depth of 0.0 Å for O and 1.1 Å for Ge", "hse06_gap_eV": 5.43, "r2scan_rvv10_gap_without_spin_orbit_coupling_eV": 4.14, "spin_orbit_coupling_included": true, "bare_ionisation_energy_eV": 9.53, "bare_electron_affinity_eV": 4.09}, "film": {"formula": "Ni", "space_group": "Fm-3m", "lattice_lengths_A": [3.469, 3.469, 3.469], "face": "(110)", "cells_in_the_ending": 1, "outer_planes_before_relaxing": "Ni, Ni at 1.2 Å, Ni at 2.5 Å", "note": "The lattice lengths are the unstrained crystal's, and the bare levels the strained film's.", "bare_work_function_eV": 4.36}, "fit": "4 cells of Ni(110) on 1 of GeO₂(10-11), with [1-10] along [1-210], in 34.9 Å² and 94 atoms; the film is strained by +2.1% and +0.4% in the plane and −1.4% along its normal", "values": {"electron_barrier_eV": 1.04, "hole_barrier_eV": 4.39, "work_of_separation_J_per_m2": 2.0, "shortest_distance_across_A": 1.92, "interface_dipole_eV": -0.78}, "standard_errors": {}, "definitions": {"electron_barrier_eV": "The substrate's conduction edge less the Fermi level.", "hole_barrier_eV": "The Fermi level less the substrate's valence edge.", "work_of_separation_J_per_m2": "The energy to part the interface into two relaxed slabs, with the film still strained.", "shortest_distance_across_A": "The shortest distance between an atom of the substrate and one of the film.", "interface_dipole_eV": "How far joining raises the film's levels against the substrate's, from where a common vacuum level puts them."}, "search": ["the learned potential PET-MAD, with D3's dispersion, relaxed 32 placings, and has a work of separation of 2.14 J/m² for this one", "GeO₂ ends, before relaxing and in one cell of its face, in O, GeO at 0.9 Å, GeO₂ at 1.3 Å, GeO at 1.8 Å", "in the search, ferromagnetic Ni kept its bulk's structure throughout"], "other_endings": [], "bonding": "shortest distance across 1.92 Å (Ni–O, the film's atom first); contacts within 1.17 times their covalent radii and 0.7 Å of both atoms' shortest: Ni–O 11.5 per nm² at 1.92–2.10 Å, Ni–Ge 5.7 per nm² at 2.36–2.39 Å", "structure": {"cell_A": [[4.927, 0.0, 0.0], [-2.464, 7.081, 0.0], [0.0, 0.0, 44.8]], "symbols": "O O Ge O Ge O Ge O O O O Ge O Ge O Ge O O O O Ge O Ge O Ge O O O O Ge O Ge O Ge O O O O Ge O Ge O Ge O O O O Ge O Ge O Ge O O Ni Ni Ni Ni Ni Ni Ni Ni Ni Ni Ni Ni Ni Ni Ni Ni Ni Ni Ni Ni Ni Ni Ni Ni Ni Ni Ni Ni Ni Ni Ni Ni Ni Ni Ni Ni Ni Ni Ni Ni", "substrate_atoms": 54, "positions_from_the_learned_potential_A": [[1.52, 1.93, 6.61], [-0.45, 4.03, 7.32], [1.49, 7.06, 8.71], [2.32, 5.78, 7.9], [0.6, 2.66, 7.76], [-0.18, 6.81, 8.45], [-1.0, 5.26, 8.35], [-0.54, 1.62, 8.76], [1.4, 3.35, 9.24], [-1.03, 4.8, 10.06], [1.8, 6.72, 10.66], [1.16, 2.75, 10.84], [2.0, 1.22, 11.14], [2.81, 5.28, 11.3], [-0.42, 2.46, 11.52], [3.62, 1.0, 11.72], [1.73, 4.05, 11.87], [-1.17, 5.78, 12.65], [3.76, 0.46, 13.37], [1.73, 2.19, 14.15], [-1.36, 5.3, 14.33], [-0.56, 3.77, 14.62], [2.73, 0.87, 14.71], [1.91, 5.05, 14.81], [1.1, 3.52, 15.1], [-0.74, 6.62, 15.27], [3.76, 1.27, 16.06], [1.3, 3.04, 16.77], [-0.74, 4.77, 17.56], [3.56, 0.79, 17.73], [1.91, 6.34, 18.02], [0.26, 3.44, 18.12], [1.91, 0.54, 18.21], [-1.36, 6.09, 18.5], [4.19, 2.12, 18.68], [1.3, 3.85, 19.47], [-1.17, 5.61, 20.18], [4.16, 0.24, 20.91], [1.09, 3.35, 21.13], [1.89, 1.82, 21.44], [2.68, 6.0, 21.49], [-0.57, 3.1, 21.6], [3.56, 1.57, 21.85], [1.71, 4.68, 22.08], [-1.32, 6.45, 22.91], [3.74, 1.03, 23.52], [1.67, 2.83, 24.33], [-1.35, 5.81, 24.51], [-0.41, 4.37, 24.66], [2.69, 1.51, 24.81], [2.05, 5.6, 25.41], [1.07, 3.99, 25.6], [1.88, 0.04, 25.46], [3.52, 1.92, 26.3], [3.48, 1.16, 38.19], [-0.21, 2.93, 36.98], [3.48, 1.16, 35.77], [2.25, 6.47, 34.56], [3.48, 1.16, 33.35], [-0.21, 2.93, 32.15], [3.48, 1.16, 30.94], [-0.21, 2.93, 29.73], [3.48, 1.16, 28.52], [-0.21, 2.93, 27.31], [1.02, 4.7, 38.19], [2.25, 6.47, 36.98], [1.02, 4.7, 35.77], [2.25, 2.93, 34.56], [1.02, 4.7, 33.35], [2.25, 6.47, 32.15], [1.02, 4.7, 30.94], [2.25, 6.47, 29.73], [1.02, 4.7, 28.52], [2.25, 6.47, 27.31], [1.02, 1.16, 38.19], [2.25, 2.93, 36.98], [1.02, 1.16, 35.77], [-0.21, 6.47, 34.56], [1.02, 1.16, 33.35], [2.25, 2.93, 32.15], [1.02, 1.16, 30.94], [2.25, 2.93, 29.73], [1.02, 1.16, 28.52], [2.25, 2.93, 27.31], [-1.44, 4.7, 38.19], [-0.21, 6.47, 36.98], [-1.44, 4.7, 35.77], [-0.21, 2.93, 34.56], [-1.44, 4.7, 33.35], [-0.21, 6.47, 32.15], [-1.44, 4.7, 30.94], [-0.21, 6.47, 29.73], [-1.44, 4.7, 28.52], [-0.21, 6.47, 27.31]], "relaxed_positions_A": [[1.52, 1.93, 6.61], [-0.45, 4.03, 7.32], [1.49, 7.06, 8.71], [2.32, 5.78, 7.9], [0.6, 2.66, 7.76], [-0.18, 6.81, 8.45], [-1.0, 5.26, 8.35], [-0.54, 1.62, 8.76], [1.4, 3.35, 9.24], [-1.03, 4.8, 10.06], [1.8, 6.72, 10.66], [1.16, 2.75, 10.84], [2.0, 1.22, 11.14], [2.81, 5.28, 11.3], [-0.42, 2.46, 11.52], [3.62, 1.0, 11.72], [1.73, 4.05, 11.87], [-1.17, 5.78, 12.65], [3.76, 0.46, 13.37], [1.73, 2.19, 14.15], [-1.36, 5.3, 14.33], [-0.56, 3.77, 14.62], [2.73, 0.87, 14.71], [1.91, 5.05, 14.81], [1.1, 3.52, 15.1], [-0.74, 6.62, 15.27], [3.76, 1.27, 16.06], [1.3, 3.04, 16.77], [-0.74, 4.77, 17.56], [3.56, 0.79, 17.73], [1.91, 6.34, 18.02], [0.26, 3.44, 18.12], [1.91, 0.54, 18.21], [-1.36, 6.09, 18.5], [4.19, 2.12, 18.68], [1.3, 3.85, 19.47], [-1.17, 5.61, 20.18], [4.16, 0.25, 20.9], [1.09, 3.35, 21.14], [1.89, 1.82, 21.4], [2.69, 6.01, 21.49], [-0.58, 3.09, 21.58], [3.55, 1.56, 21.86], [1.71, 4.69, 22.07], [-1.3, 6.46, 22.88], [3.75, 1.02, 23.52], [1.7, 2.81, 24.28], [-1.33, 5.8, 24.49], [-0.38, 4.37, 24.56], [2.71, 1.51, 24.84], [2.06, 5.58, 25.35], [1.07, 3.96, 25.56], [1.87, 0.04, 25.44], [3.54, 1.93, 26.31], [3.48, 1.16, 38.21], [-0.21, 2.93, 37.0], [3.48, 1.16, 35.79], [2.25, 6.47, 34.58], [3.48, 1.16, 33.37], [-0.21, 2.93, 32.16], [3.48, 1.15, 30.92], [-0.22, 2.93, 29.74], [3.49, 1.13, 28.51], [-0.15, 2.99, 27.32], [1.02, 4.7, 38.21], [2.25, 6.47, 37.0], [1.02, 4.7, 35.79], [2.25, 2.93, 34.58], [1.02, 4.7, 33.37], [2.25, 6.47, 32.16], [1.02, 4.7, 30.95], [2.25, 6.45, 29.71], [1.01, 4.7, 28.5], [2.2, 6.4, 27.28], [1.02, 1.16, 38.21], [2.25, 2.93, 37.0], [1.02, 1.16, 35.79], [-0.21, 6.47, 34.58], [1.02, 1.16, 33.37], [2.25, 2.93, 32.17], [1.02, 1.15, 30.95], [2.25, 2.92, 29.76], [1.01, 1.14, 28.53], [2.26, 2.97, 27.37], [-1.44, 4.7, 38.21], [-0.21, 6.47, 37.0], [-1.44, 4.7, 35.79], [-0.21, 2.93, 34.58], [-1.44, 4.7, 33.37], [-0.21, 6.47, 32.17], [-1.44, 4.71, 30.96], [-0.21, 6.47, 29.73], [-1.46, 4.73, 28.54], [-0.29, 6.48, 27.35]], "largest_force_eV_per_A": 0.059}, "notes_on_the_results": {"warnings": ["The slab of GeO₂ carries a field, by which its levels are put 0.33 eV higher at the interface than in its middle. The values are less sure for that.", "Alone, the slab of GeO₂ has states deep in its gap, as a face that isn't fully reconstructed does. Its bare levels, the dipole and the work may therefore be far from a real surface's, and so may the line-up where the crystals hardly bond.", "Alone, the slab of GeO₂ has rearranged, moving an atom of O by 2.0 Å. Its bare levels are that slab's, and the work is measured against it."]}, "run_times": ["structure search with the learned potential PET-MAD and D3 (94 atoms): 242 s on 16 vCPUs (AMD EPYC).", "r²SCAN+rVV10 potentials and edges of a bulk crystal in our DFT code (9 atoms): 4 s on 16 vCPUs (AMD EPYC).", "HSE06 band edges of a bulk crystal in our DFT code (9 atoms): 9 s on 16 vCPUs (AMD EPYC).", "r²SCAN+rVV10 relaxation of a slab in our DFT code, 3 runs (40 to 94 atoms): 40 to 1,431 s each on 16 vCPUs (AMD EPYC).", "r²SCAN+rVV10 single point of a slab in our DFT code (94 atoms): 1,425 s on 60 vCPUs (AMD EPYC).", "r²SCAN+rVV10 single point of a slab in our DFT code, 2 runs (40 to 54 atoms): 54 to 747 s each on 16 vCPUs (AMD EPYC)."]}